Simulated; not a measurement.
{"formula": "Ta2Cr4Si5", "space_group": "Ibam", "property": "Bader charges", "method": {"name": "r²SCAN, with Bader's analysis of the density", "program": "our DFT code", "known_error": "In our tests on over 100 crystals, our DFT code's and VASP's mean charges of an element differed by 0.01 e in the median, and by about 0.3 e at most, in perchlorates, where our DFT code's match a calculation with all the electrons."}, "notes": ["Sites are numbered by element in the order of the structure's list, and are given only where an element's atoms differ by 0.05 e or more.", "A Bader charge is not an oxidation state: in a salt it's usually smaller, and in an alloy it also counts how the atoms share the space.", "Our own script averages the atoms' charges, and gives any maximum of the density on a bond between two like atoms of a non-metal or metalloid to those atoms.", "Electrons between the atoms, as in an electride, count as an atom's unless the density has a maximum there.", "The values leave out spin–orbit coupling.", "The remaining notes are on the crystal's structure and ground state.", "r²SCAN can give a metal moments that are too large, or that the real one lacks, and can choose the wrong order."], "caution": "The crystal's structure or ground state is in some doubt; see the notes after the results.", "values": {"mean_charges_e": {"Ta": 1.02, "Cr": 0.48, "Si": -0.79}, "charges_of_unlike_sites_e": {"Si1": -0.88, "Si2": -0.57, "Si3": -0.97}, "mean_basin_volumes_Å3": {"Ta": 13.9, "Cr": 10.4, "Si": 14.7}}, "structure": {"cell": {"a": 7.481, "b": 15.765, "c": 4.84}, "sites": [["Ta", "8j", 0.1199, 0.1423, 0], ["Cr", "8g", 0, 0.3078, 0.25], ["Cr", "8j", 0.2455, 0.4389, 0], ["Si", "4a", 0, 0, 0.25], ["Si", "8j", 0.0776, 0.5644, 0], ["Si", "8j", 0.2073, 0.7876, 0]], "relaxed_in": "r²SCAN", "starting_structure": "a guess, made by putting other elements into another crystal's structure, and relaxing or resizing it with learned potentials"}, "ground_state": {"method": "r²SCAN", "program": "our DFT code", "energy_above_hull_meV_per_atom": 0, "magnetic_order": "antiferromagnetic"}, "notes_on_the_results": {"notes": ["The remaining notes are on the crystal's structure and ground state.", "In its magnetic order, a distortion strains the crystal by up to 0.2% and shifts atoms by up to 0.04 Å, which is averaged out in the structure that is given."]}, "run_times": {"this_property": ["Our DFT code, r²SCAN single point with Bader charges (22 atoms, 360 k-points, spin-polarised): 9.5 min on 16 vCPUs (AMD EPYC)."]}}